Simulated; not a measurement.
{"formula": "Ag2PdF4", "space_group": "P2_1/c", "property": "effective masses", "method": {"name": "r²SCAN without spin–orbit coupling or phonons, as the bare bands' conductivity masses, averaged over each edge's carriers at 300 K", "program": "The DFT code and BoltzTraP2 26.3.1", "known_error": "We have no test on the edges of a gap that may lie between d levels, whose masses depend strongly on the functional."}, "notes": ["A carrier's mass is the harmonic mean over directions.", "The distance to the next band is the least at one k-point, among the states within 0.1 eV of the edge.", "Coordinates of k are in the reciprocal axes of the conventional cell.", "The remaining notes are on the crystal's structure and ground state.", "r²SCAN puts Cu's and Ag's filled d levels too high, so such a compound's gap is typically 1 to 2 eV too narrow, and can close."], "caution": "Some of these results are doubtful; see the notes after them.", "values": {"electron_mass_mₑ": 1.8, "electron_masses_by_direction_mₑ": {"at 10° from [101]": 0.99, "along b": 1.7, "at 15° from [10−1]": 9.4}, "electron_density_of_states_mass_mₑ": 2.5, "effective_density_of_conduction_states_at_300_K_per_cm3": 9.8e+19, "conduction_bottom_at": "Γ", "distance_to_the_next_conduction_band_eV": 0.26, "hole_mass_mₑ": 2.2, "hole_masses_by_direction_mₑ": {"at 16° from c": 1.6, "along b": 2.2, "at 16° from the normal to the bc plane": 3.3}, "hole_density_of_states_mass_mₑ": 2.1, "effective_density_of_valence_states_at_300_K_per_cm3": 7.8e+19, "valence_top_at": "zone-boundary point k = (0.5, 0, 0)", "distance_to_the_next_valence_band_eV": 0.26}, "structure": {"cell": {"a": 3.824, "b": 8.827, "c": 5.962, "beta": 95.3}, "sites": [["Ag", "4e", 0.3219, 0.1667, 0.6586], ["Pd", "2a", 0, 0, 0], ["F", "4e", 0.2007, 0.706, 0.5221], ["F", "4e", 0.2775, 0.0505, 0.2858]], "relaxed_in": "r²SCAN", "starting_structure": "a guess, made by putting other elements into another crystal's structure, and relaxing or resizing it with learned potentials"}, "ground_state": {"method": "r²SCAN", "program": "dft", "energy_above_hull_meV_per_atom": 0, "magnetic_order": "none"}, "notes_on_the_results": {"notes": ["The gap of these bands, 1.31 eV, is well under HSE06's with spin–orbit coupling, 2.85, so their edges may be other states than the real ones, or have other shapes.", "The remaining notes are on the crystal's structure and ground state.", "The crystal's relaxation began in space group P-1 with 14 atoms in the primitive cell, and ended within 0.03 Å of the higher symmetry of space group P2_1/c.", "Learned potentials relaxed some other structures of this formula and put them higher, and DFT didn't calculate them, so one may still be lower."]}, "run_times": {"this_property": ["r²SCAN single point with band energies, 5 runs (14 atoms, 48 k-points): from 8 s (bands at 85 k-points) to 14 s (bands at 320 k-points) on 16 vCPUs (AMD EPYC), summing to 60 s.", "BoltzTraP2, band interpolation and Boltzmann transport (14 atoms, 4 bands, 602 irreducible k-points): 11 s on 4 vCPUs (Intel Xeon).", "Together these used 17 vCPU-minutes."]}}